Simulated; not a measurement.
{"series": "Adsorption of single atoms on a free monolayer of WS₂", "what_changes": "the element", "about": "These values are gathered from the members' own records, and the series may have further members that aren't given here. A pair of members is compared in the methods that have both. The methods disagree on it if two put it in opposite orders, each by more than any stated margin, and it's otherwise too close to tell if one is within that margin. Signs are counted likewise. A percentage is null where the mean size is within the margin. Agreement between methods doesn't show that they're right.", "quantities": [{"quantity": "adsorption energy, in eV", "methods_and_checks": ["Plane-wave PAW DFT, with one adsorbate in a periodic slab's cell. A learned potential proposed the poses, r²SCAN+rVV10 relaxed the best, and the other functionals took its lowest structure, which they relaxed again on metals and left as it was elsewhere, so another form may be lower in them. Each value is for the lowest structure found in which the adsorbate stays whole, counted from the clean slab and the free adsorbate, and is negative for binding. A member that reacted in every start, or in effect in its lowest structure, is missing. Reactions weren't searched for and no barrier was calculated, so a member with no remark on a lower product may be only metastable too. Members can also differ in their cell, as each one's coverage shows, and unlike surfaces in their slab's thickness and in how fully they're ended."], "members": [{"member": "H", "note": "0.7 per nm²; H bonded to the surface's S at 1.42 Å; its class is unchecked against measurements", "r²SCAN+rVV10": -0.46, "rev-vdW-DF2": -0.54, "RPBE-D3": -0.45, "HSE06-D3": -0.41, "ωB97M-V": -0.37}, {"member": "N", "note": "0.7 per nm²; N bonded to the surface's W at 1.96 Å, reaching below the outermost atoms; the search also met a lower product of a reaction, at -2.68 eV in r²SCAN+rVV10; its class is unchecked against measurements", "r²SCAN+rVV10": -0.99, "rev-vdW-DF2": -1.48, "RPBE-D3": -0.89, "HSE06-D3": -0.91, "ωB97M-V": -0.75}, {"member": "O", "note": "0.7 per nm²; O bonded to the surface's S at 1.47 Å; its class is unchecked against measurements", "r²SCAN+rVV10": -3.25, "rev-vdW-DF2": -3.49, "RPBE-D3": -3.23, "HSE06-D3": -3.06, "ωB97M-V": -2.9}, {"member": "F", "note": "0.7 per nm²; F bonded to the surface's S at 1.87 Å; its class is unchecked against measurements", "r²SCAN+rVV10": -1.32, "rev-vdW-DF2": -1.66, "RPBE-D3": -1.38, "HSE06-D3": -1.05, "ωB97M-V": -0.91}, {"member": "Cl", "note": "0.7 per nm²; Cl bonded to the surface's S at 2.46 Å; its class is unchecked against measurements", "r²SCAN+rVV10": -0.81, "rev-vdW-DF2": -0.94, "RPBE-D3": -0.84, "HSE06-D3": -0.78, "ωB97M-V": -0.44}], "agreement": {"margin": 0.05, "all methods": {"on_each_member's_sign": {"agree": 5, "disagree": 0}, "on_each_pair's_order": {"agree": 9, "disagree": 0, "too_close_to_tell": 1}}, "rev-vdW-DF2 against r²SCAN+rVV10": {"on_each_member's_sign": {"agree": 5, "disagree": 0}, "on_each_pair's_order": {"agree": 10, "disagree": 0}, "mean_difference": -0.256, "mean_absolute_difference_as_percent_of_the_mean_size": 18.7, "mean_absolute_difference_in_changes_between_members_as_percent_of_their_mean_size": 16.9}, "RPBE-D3 against r²SCAN+rVV10": {"on_each_member's_sign": {"agree": 5, "disagree": 0}, "on_each_pair's_order": {"agree": 9, "disagree": 0, "too_close_to_tell": 1}, "mean_difference": 0.008, "mean_absolute_difference_as_percent_of_the_mean_size": 3.2, "mean_absolute_difference_in_changes_between_members_as_percent_of_their_mean_size": 6.1}, "HSE06-D3 against r²SCAN+rVV10": {"on_each_member's_sign": {"agree": 5, "disagree": 0}, "on_each_pair's_order": {"agree": 10, "disagree": 0}, "mean_difference": 0.124, "mean_absolute_difference_as_percent_of_the_mean_size": 9.1, "mean_absolute_difference_in_changes_between_members_as_percent_of_their_mean_size": 10.2}, "ωB97M-V against r²SCAN+rVV10": {"on_each_member's_sign": {"agree": 5, "disagree": 0}, "on_each_pair's_order": {"agree": 10, "disagree": 0}, "mean_difference": 0.292, "mean_absolute_difference_as_percent_of_the_mean_size": 21.4, "mean_absolute_difference_in_changes_between_members_as_percent_of_their_mean_size": 12.6}}}]}